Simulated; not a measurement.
{"formula": "FrCuInF6", "space_group": "Imma", "property": "band gap", "method": {"name": "HSE06, without phonons or spin–orbit coupling, but for the values that name the coupling", "program": "dft", "known_error": "In our tests on 44 magnetic insulators of 3d metals, HSE06 missed the measured gap, mostly an edge of absorption, by 0.7 eV on average, and was usually too wide."}, "notes": ["Excitations within a partly filled d shell can absorb light far below this gap.", "That is with the moments along c, and is only an estimate, since a magnet's band edges may be other states in the two methods.", "Coordinates of k are in the reciprocal axes of the conventional cell.", "The remaining notes are on the crystal's structure and ground state.", "Nearly all the compounds of Fr from which the hull is built are copies of like elements' compounds, so a missing competing phase is likelier than usual.", "r²SCAN can choose the wrong magnetic order, or give one to a crystal that really has none."], "values": {"band_gap_eV": 4.45, "gap_type": "indirect", "valence_top_at": "Γ", "conduction_bottom_at": "zone-boundary point k = (0.5, 0, 0.5)", "least_direct_gap_eV": 4.52, "least_direct_gap_at": "zone-boundary point k = (0.5, 0, 0.5)", "band_gap_with_spin_orbit_eV": 4.44, "sizes_of_the_largest_moments_within_atomic_spheres_μB": {"Cu": 0.83}}, "structure": {"cell": {"a": 7.237, "b": 7.848, "c": 10.929}, "sites": [["Fr", "4e", 0, 0.25, 0.6004], ["Cu", "4c", 0.25, 0.25, 0.25], ["In", "4a", 0, 0, 0], ["F", "4e", 0, 0.25, 0.2962], ["F", "4e", 0, 0.25, 0.9252], ["F", "16j", 0.2092, 0.0606, 0.1198]], "relaxed_in": "r²SCAN", "starting_structure": "a guess, made by putting other elements into another crystal's structure, with its cell estimated from like compounds, by learned potentials and a fit to DFT's volumes"}, "ground_state": {"method": "r²SCAN", "program": "dft", "energy_above_hull_meV_per_atom": 0, "band_gap_eV": 1.14, "band_gap_with_spin_orbit_eV": 1.13, "magnetic_order": "antiferromagnetic"}, "notes_on_the_results": {"notes": ["The gap with spin–orbit coupling is HSE06's, less the 0.01 eV that the coupling takes from the gap in r²SCAN on this structure."]}, "run_times": {"this_property": ["HSE06 single point with band energies (18 atoms, 3×3×3 k-mesh, bands at 5 k-points, spin-polarised): 40 s on 32 vCPUs (Intel Xeon)."]}}